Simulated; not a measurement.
{"material": "P6₃/mmc Mg(0001) on I4₁/amd CaCrO₄(100)", "family": "metals on semiconductors and insulators", "design": {"substrate": "CaCrO4", "film": "Mg", "fit": 1}, "method": "One abrupt interface between two stoichiometric slabs in vacuum, at 0 K, with the film strained to the substrate. Indices are on the axes of each space group's standard setting. Each crystal was relaxed beforehand in r²SCAN+rVV10 in VASP. The learned potential PET-MAD ranked its faces and endings, and with D3 chose the arrangement, and but for magnetic metals and some other magnets set the film's thinning and inner displacements and each slab's far face, which DFT holds as they are. r²SCAN+rVV10 in our DFT code (PAW, 480 eV, dipole correction) relaxed up to 6 Å on each side of the interface, and the same atoms of each slab alone, for up to three pairs of endings. The values are those of the pair with the highest work of separation less the cost of its two cuts, which is the potential's less what the bare slabs gain in DFT. Band edges are those of the unstrained bulk crystals in HSE06, plus any spin–orbit shift from r²SCAN in VASP, lined up by the atoms' potentials in each slab's middle, and followed to the interface along any field there.", "check_against_measurements": {"summary": "The barriers were compared with published measurements on 249 pairs, whatever face was measured and with a pair's two barriers related by its measured gap, and were 0.45 eV off for electrons and 0.53 for holes (root mean square), with the largest misses on wide gaps. Their differences between two substrates under one metal beat predicting none, though for electrons only narrowly without the gaps of over 5 eV, but those between two metals on one substrate didn't: they were 0.44 eV off against 0.38, though 70% of those measured at 0.2 eV or more had the right sign. The works were compared with those of 62 pairs, mostly from liquid drops on ceramics or glass and then raised by 28% (the median by which the solid metals' calculated surface energies exceed their liquids' measured surface tensions), and were 0.76 J/m² too high on average, most of all on nitrides, SiC and diamond, and their differences were worse than predicting none (1.04 against 0.54 J/m²). The dipole is unchecked. Where two metals' barriers were calculated to differ by 0.65 eV or more, the measured difference was typically a third of that, so a ranking of metals is the calculation's, and may not hold in real contacts. The 25 electron barriers that were calculated at 0.6 eV or less, with 1.5 eV or more for holes, were 0.5 eV too low on average. About a fifth of the library was added after this comparison: most of its magnets, ordered alloys and semimetals, every crystal of over 24 atoms, and those with Pr, Nd or a noble gas. Eleven electron barriers with those metals, seven of them Cr's, were then 0.77 eV off, or 0.43 without Cr on BN, which was 2.2 eV too low. Three more were stopped unfinished.", "properties": {"electron barrier": {"bar": "missed, with an error in a change of substrate of 0.63 eV, against a bar of 0.40 and 1.31 for predicting no change", "least_change_taken_as_resolved": "0.65 eV"}, "hole barrier": {"bar": "missed, with an error in a change of substrate of 0.80 eV, against a bar of 0.40 and 1.71 for predicting no change", "least_change_taken_as_resolved": "0.8 eV"}}, "failed": {"a barrier's change between two metals on one substrate": "an error of 0.44 eV, against a bar of 0.40 and 0.38 for predicting no change", "work of separation": "an error in a change of 1.04 J/m², against a bar of 0.45 and 0.54 for predicting no change"}}, "known_limit": "Against measurements of liquid metals on crystals with a gap, this method's works of separation did worse than predicting no change. They are those of ideal, clean faces, and can be many times the measured ones, above all on diamond, SiC and nitrides. Our DFT code often warns that a k-mesh, which is shifted off Γ, lacks the crystal's symmetry. For 107 bulk crystals with that warning, the HSE06 gaps were within 0.1 eV of VASP's. Its effect on the slabs is untested.", "warnings": ["Nothing tests how far the two crystals would react in time, or whether this interface could be grown. Other faces, endings or oxygen contents can give very different values."], "caution": "Some of these results are doubtful; see the notes after them.", "substrate": {"formula": "CaCrO4", "space_group": "I4_1/amd", "lattice_lengths_A": [7.217, 7.217, 6.256], "face": "(100)", "cells_in_the_ending": 1, "outer_planes_before_relaxing": "O₂, Ca₂Cr₂O₄ at 1.3 Å, O₂ at 2.6 Å", "on_the_relaxed_bare_face": "each element's outermost atom lies at a depth of 0.0 Å for O, 1.2 Å for Cr and 1.3 Å for Ca", "hse06_gap_eV": 3.56, "r2scan_rvv10_gap_without_spin_orbit_coupling_eV": 2.47, "spin_orbit_coupling_included": false, "bare_ionisation_energy_eV": 8.56, "bare_electron_affinity_eV": 5.0}, "film": {"formula": "Mg", "space_group": "P6_3/mmc", "lattice_lengths_A": [3.142, 3.142, 5.236], "face": "(0001)", "cells_in_the_ending": 1, "outer_planes_before_relaxing": "Mg, Mg at 2.6 Å", "note": "The lattice lengths are the unstrained crystal's, and the bare levels the strained film's.", "bare_work_function_eV": 3.85}, "fit": "16 cells of Mg(0001) on 3 of CaCrO₄(100), with [11-20] along [001], in 135.5 Å² and 260 atoms; the film is strained by −0.4% and −0.5% in the plane and +0.4% along its normal", "values": {"electron_barrier_eV": 0.17, "hole_barrier_eV": 3.39, "work_of_separation_J_per_m2": 2.64, "shortest_distance_across_A": 1.89, "interface_dipole_eV": -1.32}, "standard_errors": {"electron_barrier_eV": 0.2, "hole_barrier_eV": 0.2, "interface_dipole_eV": 0.2}, "definitions": {"electron_barrier_eV": "The substrate's conduction edge less the Fermi level.", "hole_barrier_eV": "The Fermi level less the substrate's valence edge.", "work_of_separation_J_per_m2": "The energy to part the interface into two relaxed slabs, with the film still strained.", "shortest_distance_across_A": "The shortest distance between an atom of the substrate and one of the film.", "interface_dipole_eV": "How far joining raises the film's levels against the substrate's, from where a common vacuum level puts them.", "standard_errors": "Rough allowances for tied endings, a field in a slab, charge in r²SCAN's bands or a semimetal's gap on the k-mesh. They aren't statistical, and leave out the method's own error."}, "search": ["the learned potential PET-MAD, with D3's dispersion, relaxed 32 placings, and has a work of separation of 2.37 J/m² for this one", "CaCrO₄ ends, before relaxing and in one cell of its face, in O₂, Ca₂Cr₂O₄ at 1.3 Å, O₂ at 2.6 Å", "Mg ends, before relaxing and in one cell of its face, in Mg, Mg at 2.6 Å"], "other_endings": [], "bonding": "shortest distance across 1.89 Å (Mg–O, the film's atom first); contacts within 1.17 times their covalent radii and 0.7 Å of both atoms' shortest: Mg–O 36.9 per nm² at 1.89–2.23 Å, Mg–Cr 1.5 per nm² at 2.62–2.66 Å", "structure": {"cell_A": [[6.256, 0.0, 0.0], [0.0, 21.652, 0.0], [0.0, 0.0, 43.2]], "symbols": "O O Ca Ca Cr Cr O O O O O O O O Ca Ca Cr Cr O O O O O O O O Ca Ca Cr Cr O O O O O O O O Ca Ca Cr Cr O O O O O O O O Ca Ca Cr Cr O O O O O O O O Ca Ca Cr Cr O O O O O O O O Ca Ca Cr Cr O O O O O O O O Ca Ca Cr Cr O O O O O O O O Ca Ca Cr Cr O O O O O O O O Ca Ca Cr Cr O O O O O O O O Ca Ca Cr Cr O O O O O O O O Ca Ca Cr Cr O O O O O O O O Ca Ca Cr Cr O O O O O O O O Ca Ca Cr Cr O O O O O O O O Ca Ca Cr Cr O O O O O O Mg Mg Mg Mg Mg Mg Mg Mg Mg Mg Mg Mg Mg Mg Mg Mg Mg Mg Mg Mg Mg Mg Mg Mg Mg Mg Mg Mg Mg Mg Mg Mg Mg Mg Mg Mg Mg Mg Mg Mg Mg Mg Mg Mg Mg Mg Mg Mg Mg Mg Mg Mg Mg Mg Mg Mg Mg Mg Mg Mg Mg Mg Mg Mg Mg Mg Mg Mg Mg Mg Mg Mg Mg Mg Mg Mg Mg Mg Mg Mg", "substrate_atoms": 180, "positions_from_the_learned_potential_A": [[2.12, 21.64, 7.42], [2.57, 3.6, 7.42], [4.64, 3.6, 8.77], [0.05, 21.64, 8.77], [3.16, 21.64, 8.65], [1.54, 3.6, 8.65], [4.18, 5.91, 8.61], [0.52, 4.9, 8.61], [4.17, 1.29, 8.6], [0.52, 2.3, 8.6], [2.51, 3.59, 9.99], [2.19, 21.65, 9.99], [5.25, 3.6, 11.0], [5.7, 0.0, 11.0], [1.58, 21.65, 12.28], [3.12, 3.61, 12.28], [6.25, 3.61, 12.3], [4.7, 21.65, 12.3], [0.99, 2.31, 12.31], [3.7, 1.3, 12.31], [0.99, 4.91, 12.3], [3.71, 5.91, 12.3], [5.7, 7.22, 13.6], [5.25, 3.61, 13.6], [2.12, 0.0, 14.59], [2.57, 3.61, 14.59], [4.69, 3.61, 15.89], [0.0, 0.0, 15.89], [3.13, 0.0, 15.89], [1.56, 3.61, 15.89], [4.14, 5.91, 15.89], [0.55, 4.92, 15.89], [4.14, 1.31, 15.89], [0.55, 2.3, 15.89], [2.57, 3.61, 17.2], [2.12, 0.0, 17.2], [5.25, 3.61, 18.19], [5.7, 0.0, 18.19], [1.63, 0.07, 19.45], [3.09, 3.67, 19.43], [6.24, 3.73, 19.47], [4.74, 0.08, 19.5], [0.96, 2.38, 19.71], [3.76, 1.41, 19.56], [0.99, 5.02, 19.36], [3.69, 6.01, 19.71], [5.64, 7.43, 20.87], [5.23, 3.76, 20.85], [2.27, 1.21, 22.01], [2.43, 4.38, 21.72], [4.38, 5.68, 21.98], [0.05, 1.96, 21.94], [3.26, 1.86, 23.15], [1.53, 4.61, 23.1], [4.42, 7.19, 23.98], [0.12, 5.52, 23.0], [3.89, 3.44, 23.88], [0.91, 3.02, 23.89], [1.89, 5.16, 24.93], [2.71, 1.34, 24.85], [2.12, 7.2, 7.42], [2.57, 10.82, 7.42], [4.64, 10.81, 8.77], [0.05, 7.21, 8.77], [3.16, 7.21, 8.65], [1.54, 10.81, 8.65], [4.18, 13.12, 8.61], [0.52, 12.11, 8.61], [4.17, 8.51, 8.6], [0.52, 9.51, 8.6], [2.51, 10.81, 9.99], [2.19, 7.21, 9.99], [5.25, 10.82, 11.0], [5.7, 7.22, 11.0], [1.58, 7.22, 12.28], [3.12, 10.82, 12.28], [6.25, 10.82, 12.3], [4.7, 7.22, 12.3], [0.99, 9.52, 12.31], [3.7, 8.51, 12.31], [0.99, 12.12, 12.3], [3.71, 13.13, 12.3], [5.7, 14.43, 13.6], [5.25, 10.83, 13.6], [2.12, 7.22, 14.59], [2.57, 10.83, 14.59], [4.69, 10.83, 15.89], [0.0, 7.22, 15.89], [3.13, 7.22, 15.89], [1.56, 10.83, 15.89], [4.14, 13.13, 15.89], [0.55, 12.14, 15.89], [4.14, 8.53, 15.89], [0.55, 9.52, 15.89], [2.57, 10.83, 17.2], [2.12, 7.22, 17.2], [5.25, 10.83, 18.19], [5.7, 7.22, 18.19], [1.6, 7.25, 19.4], [3.11, 10.88, 19.39], [0.03, 10.91, 19.43], [4.68, 7.35, 19.47], [1.06, 9.56, 19.66], [3.65, 8.62, 19.4], [1.03, 12.22, 19.45], [3.67, 13.16, 19.74], [5.61, 14.49, 20.92], [5.3, 10.84, 20.83], [2.39, 7.58, 21.97], [2.18, 11.18, 22.09], [4.5, 12.45, 22.18], [0.47, 9.19, 21.9], [2.76, 7.97, 23.52], [1.11, 11.79, 23.22], [3.17, 13.58, 23.77], [6.17, 13.19, 23.93], [3.25, 9.37, 24.69], [5.84, 10.67, 23.57], [1.64, 11.72, 25.0], [0.87, 8.26, 24.16], [2.12, 14.42, 7.42], [2.57, 18.04, 7.42], [4.64, 18.03, 8.77], [0.05, 14.42, 8.77], [3.16, 14.42, 8.65], [1.54, 18.03, 8.65], [4.18, 20.34, 8.61], [0.52, 19.33, 8.61], [4.17, 15.72, 8.6], [0.52, 16.73, 8.6], [2.51, 18.03, 9.99], [2.19, 14.43, 9.99], [5.25, 18.03, 11.0], [5.7, 14.44, 11.0], [1.58, 14.43, 12.28], [3.12, 18.04, 12.28], [6.25, 18.04, 12.3], [4.7, 14.43, 12.3], [0.99, 16.74, 12.31], [3.7, 15.73, 12.31], [0.99, 19.34, 12.3], [3.71, 20.35, 12.3], [5.7, 21.65, 13.6], [5.25, 18.04, 13.6], [2.12, 14.43, 14.59], [2.57, 18.04, 14.59], [4.69, 18.04, 15.89], [0.0, 14.43, 15.89], [3.13, 14.43, 15.89], [1.56, 18.04, 15.89], [4.14, 20.34, 15.89], [0.55, 19.35, 15.89], [4.14, 15.74, 15.89], [0.55, 16.73, 15.89], [2.57, 18.04, 17.2], [2.12, 14.43, 17.2], [5.25, 18.04, 18.19], [5.7, 14.43, 18.19], [1.55, 14.5, 19.36], [3.1, 18.14, 19.43], [6.23, 18.16, 19.52], [4.69, 14.49, 19.5], [0.96, 16.83, 19.8], [3.72, 15.81, 19.41], [1.02, 19.43, 19.46], [3.72, 20.43, 19.76], [5.84, 0.03, 20.82], [5.25, 18.23, 20.94], [2.16, 15.19, 21.51], [2.56, 19.45, 22.19], [4.84, 20.24, 22.26], [0.03, 16.36, 22.1], [2.84, 15.23, 22.98], [1.63, 19.26, 23.51], [4.73, 0.84, 23.32], [0.42, 20.61, 23.83], [4.49, 15.82, 23.52], [6.23, 18.09, 24.18], [2.69, 18.06, 24.56], [1.45, 15.53, 24.06], [2.27, 8.55, 35.78], [0.71, 7.65, 33.15], [2.27, 8.55, 30.55], [0.55, 7.56, 28.03], [1.66, 9.0, 25.78], [0.71, 5.84, 35.78], [5.4, 4.94, 33.15], [0.71, 5.84, 30.55], [5.25, 4.95, 27.69], [0.31, 6.44, 24.75], [5.4, 8.55, 35.78], [3.84, 7.65, 33.15], [5.4, 8.55, 30.55], [3.69, 7.67, 27.98], [5.2, 8.99, 24.54], [3.84, 5.84, 35.78], [2.27, 4.94, 33.15], [3.84, 5.84, 30.55], [2.13, 4.93, 27.96], [3.52, 6.1, 25.39], [2.27, 3.14, 35.78], [0.71, 2.23, 33.15], [2.27, 3.14, 30.55], [0.58, 2.22, 27.8], [2.36, 3.25, 25.36], [0.71, 0.43, 35.78], [5.4, 21.18, 33.15], [0.71, 0.43, 30.55], [5.35, 21.16, 27.95], [1.1, 0.35, 25.04], [5.4, 3.14, 35.78], [3.84, 2.23, 33.15], [5.4, 3.14, 30.55], [3.77, 2.26, 27.95], [5.54, 3.38, 24.98], [3.84, 0.43, 35.78], [2.27, 21.18, 33.15], [3.84, 0.43, 30.55], [2.21, 21.23, 28.02], [4.33, 0.42, 25.27], [2.27, 19.38, 35.78], [0.71, 18.47, 33.15], [2.27, 19.38, 30.55], [0.92, 18.42, 28.05], [2.94, 19.54, 25.82], [0.71, 16.67, 35.78], [5.4, 15.77, 33.15], [0.71, 16.67, 30.55], [5.61, 15.71, 27.6], [1.23, 16.99, 25.28], [5.4, 19.38, 35.78], [3.84, 18.47, 33.15], [5.4, 19.38, 30.55], [4.11, 18.32, 28.08], [5.97, 19.59, 25.49], [3.84, 16.67, 35.78], [2.27, 15.77, 33.15], [3.84, 16.67, 30.55], [2.48, 15.68, 27.86], [4.48, 17.32, 24.76], [2.27, 13.96, 35.78], [0.71, 13.06, 33.15], [2.27, 13.96, 30.55], [0.82, 13.05, 28.04], [1.6, 13.79, 25.02], [0.71, 11.26, 35.78], [5.4, 10.35, 33.15], [0.71, 11.26, 30.55], [5.4, 10.25, 27.89], [6.02, 11.7, 25.41], [5.4, 13.96, 35.78], [3.84, 13.06, 33.15], [5.4, 13.96, 30.55], [3.99, 13.04, 27.83], [4.82, 14.29, 24.75], [3.84, 11.26, 35.78], [2.27, 10.35, 33.15], [3.84, 11.26, 30.55], [2.24, 10.37, 28.25], [3.34, 11.13, 25.55]], "relaxed_positions_A": [[2.12, 21.64, 7.42], [2.57, 3.6, 7.42], [4.64, 3.6, 8.77], [0.05, 21.64, 8.77], [3.16, 21.64, 8.65], [1.54, 3.6, 8.65], [4.18, 5.91, 8.61], [0.52, 4.9, 8.61], [4.17, 1.29, 8.6], [0.52, 2.3, 8.6], [2.51, 3.59, 9.99], [2.19, 21.65, 9.99], [5.25, 3.6, 11.0], [5.7, 0.0, 11.0], [1.58, 21.65, 12.28], [3.12, 3.61, 12.28], [6.25, 3.61, 12.3], [4.7, 21.65, 12.3], [0.99, 2.31, 12.31], [3.7, 1.3, 12.31], [0.99, 4.91, 12.3], [3.71, 5.91, 12.3], [5.7, 7.22, 13.6], [5.25, 3.61, 13.6], [2.12, 0.0, 14.59], [2.57, 3.61, 14.59], [4.69, 3.61, 15.89], [0.0, 0.0, 15.89], [3.13, 0.0, 15.89], [1.56, 3.61, 15.89], [4.14, 5.91, 15.89], [0.55, 4.92, 15.89], [4.14, 1.31, 15.89], [0.55, 2.3, 15.89], [2.57, 3.61, 17.2], [2.12, 0.0, 17.2], [5.25, 3.61, 18.19], [5.7, 0.0, 18.19], [1.62, 0.06, 19.46], [3.14, 3.68, 19.41], [6.29, 3.74, 19.43], [4.7, 0.1, 19.48], [1.03, 2.39, 19.66], [3.71, 1.41, 19.51], [1.04, 5.04, 19.36], [3.66, 6.0, 19.7], [5.72, 7.2, 20.86], [5.29, 3.76, 20.81], [2.18, 0.94, 22.15], [2.53, 4.3, 21.71], [4.57, 5.56, 22.0], [0.09, 1.97, 21.81], [2.89, 2.15, 23.25], [1.79, 4.34, 23.18], [3.95, 6.64, 23.95], [0.0, 4.9, 23.42], [3.38, 3.79, 24.23], [1.04, 2.72, 23.88], [1.6, 4.81, 25.94], [2.7, 1.13, 24.85], [2.12, 7.2, 7.42], [2.57, 10.82, 7.42], [4.64, 10.81, 8.77], [0.05, 7.21, 8.77], [3.16, 7.21, 8.65], [1.54, 10.81, 8.65], [4.18, 13.12, 8.61], [0.52, 12.11, 8.61], [4.17, 8.51, 8.6], [0.52, 9.51, 8.6], [2.51, 10.81, 9.99], [2.19, 7.21, 9.99], [5.25, 10.82, 11.0], [5.7, 7.22, 11.0], [1.58, 7.22, 12.28], [3.12, 10.82, 12.28], [6.25, 10.82, 12.3], [4.7, 7.22, 12.3], [0.99, 9.52, 12.31], [3.7, 8.51, 12.31], [0.99, 12.12, 12.3], [3.71, 13.13, 12.3], [5.7, 14.43, 13.6], [5.25, 10.83, 13.6], [2.12, 7.22, 14.59], [2.57, 10.83, 14.59], [4.69, 10.83, 15.89], [0.0, 7.22, 15.89], [3.13, 7.22, 15.89], [1.56, 10.83, 15.89], [4.14, 13.13, 15.89], [0.55, 12.14, 15.89], [4.14, 8.53, 15.89], [0.55, 9.52, 15.89], [2.57, 10.83, 17.2], [2.12, 7.22, 17.2], [5.25, 10.83, 18.19], [5.7, 7.22, 18.19], [1.6, 7.31, 19.46], [3.1, 10.88, 19.37], [0.11, 11.02, 19.42], [4.7, 7.31, 19.48], [1.01, 9.58, 19.75], [3.76, 8.67, 19.61], [1.17, 12.26, 19.22], [3.7, 13.2, 19.71], [5.68, 14.57, 20.85], [5.9, 11.27, 21.16], [2.06, 7.76, 21.96], [2.6, 11.35, 21.84], [4.39, 12.87, 21.93], [0.0, 9.04, 21.97], [2.25, 7.35, 23.53], [0.98, 11.66, 22.44], [3.53, 13.43, 24.1], [6.14, 12.81, 23.45], [2.85, 8.7, 24.68], [4.94, 9.99, 23.63], [1.41, 11.03, 24.25], [0.47, 7.79, 24.32], [2.12, 14.42, 7.42], [2.57, 18.04, 7.42], [4.64, 18.03, 8.77], [0.05, 14.42, 8.77], [3.16, 14.42, 8.65], [1.54, 18.03, 8.65], [4.18, 20.34, 8.61], [0.52, 19.33, 8.61], [4.17, 15.72, 8.6], [0.52, 16.73, 8.6], [2.51, 18.03, 9.99], [2.19, 14.43, 9.99], [5.25, 18.03, 11.0], [5.7, 14.44, 11.0], [1.58, 14.43, 12.28], [3.12, 18.04, 12.28], [6.25, 18.04, 12.3], [4.7, 14.43, 12.3], [0.99, 16.74, 12.31], [3.7, 15.73, 12.31], [0.99, 19.34, 12.3], [3.71, 20.35, 12.3], [5.7, 21.65, 13.6], [5.25, 18.04, 13.6], [2.12, 14.43, 14.59], [2.57, 18.04, 14.59], [4.69, 18.04, 15.89], [0.0, 14.43, 15.89], [3.13, 14.43, 15.89], [1.56, 18.04, 15.89], [4.14, 20.34, 15.89], [0.55, 19.35, 15.89], [4.14, 15.74, 15.89], [0.55, 16.73, 15.89], [2.57, 18.04, 17.2], [2.12, 14.43, 17.2], [5.25, 18.04, 18.19], [5.7, 14.43, 18.19], [1.59, 14.54, 19.45], [3.09, 18.12, 19.48], [6.25, 18.16, 19.49], [4.69, 14.56, 19.46], [1.0, 16.82, 19.76], [3.68, 15.85, 19.41], [1.01, 19.45, 19.45], [3.69, 20.42, 19.79], [5.78, 0.05, 20.82], [5.26, 18.16, 20.9], [2.19, 15.21, 21.82], [2.5, 18.84, 21.97], [4.68, 20.06, 22.0], [0.12, 16.39, 22.04], [2.88, 15.01, 23.32], [1.66, 18.88, 23.37], [4.75, 1.69, 23.41], [0.3, 20.24, 23.42], [4.56, 15.73, 23.46], [6.39, 17.84, 24.2], [2.76, 17.93, 24.61], [1.3, 14.93, 24.41], [1.92, 8.31, 35.78], [0.36, 7.4, 33.16], [1.92, 8.31, 30.56], [0.33, 7.54, 28.01], [1.23, 9.29, 25.45], [0.36, 5.6, 35.78], [5.05, 4.7, 33.16], [0.36, 5.6, 30.56], [4.99, 4.73, 27.88], [0.29, 5.97, 25.06], [5.05, 8.31, 35.78], [3.48, 7.4, 33.16], [5.05, 8.31, 30.56], [3.49, 7.5, 27.91], [4.77, 8.32, 24.71], [3.48, 5.6, 35.78], [1.92, 4.7, 33.16], [3.48, 5.6, 30.56], [1.82, 4.79, 27.9], [3.4, 5.4, 25.37], [1.92, 2.9, 35.78], [0.36, 1.99, 33.16], [1.92, 2.9, 30.56], [0.2, 1.92, 27.94], [1.96, 2.83, 25.65], [0.36, 0.19, 35.78], [5.05, 20.94, 33.16], [0.36, 0.19, 30.56], [4.94, 20.86, 27.87], [1.68, -0.12, 23.73], [5.05, 2.9, 35.78], [3.48, 1.99, 33.16], [5.05, 2.9, 30.56], [3.43, 1.96, 28.08], [5.4, 3.33, 24.31], [3.48, 0.19, 35.78], [1.92, 20.94, 33.16], [3.48, 0.19, 30.56], [1.79, 20.93, 27.91], [4.54, 0.63, 25.12], [1.92, 19.13, 35.78], [0.36, 18.23, 33.16], [1.92, 19.13, 30.56], [0.42, 18.17, 27.97], [3.07, 19.62, 25.6], [0.36, 16.43, 35.78], [5.05, 15.52, 33.16], [0.36, 16.43, 30.56], [5.13, 15.52, 27.68], [1.38, 16.69, 25.29], [5.05, 19.13, 35.78], [3.48, 18.23, 33.16], [5.05, 19.13, 30.56], [3.54, 18.1, 28.05], [6.05, 19.64, 25.26], [3.48, 16.43, 35.78], [1.92, 15.52, 33.16], [3.48, 16.43, 30.56], [2.0, 15.45, 28.02], [4.56, 17.18, 24.75], [1.92, 13.72, 35.78], [0.36, 12.82, 33.16], [1.92, 13.72, 30.56], [0.39, 12.82, 27.75], [1.81, 13.0, 24.92], [0.36, 11.01, 35.78], [5.05, 10.11, 33.16], [0.36, 11.01, 30.56], [5.11, 10.15, 27.75], [5.65, 11.38, 24.77], [5.05, 13.72, 35.78], [3.48, 12.82, 33.16], [5.05, 13.72, 30.56], [3.56, 12.81, 27.77], [5.47, 14.3, 24.53], [3.48, 11.01, 35.78], [1.92, 10.11, 33.16], [3.48, 11.01, 30.56], [1.99, 10.21, 28.13], [3.05, 10.21, 23.41]], "largest_force_eV_per_A": 0.045}, "notes_on_the_results": {"warnings": ["The Fermi level has reached r²SCAN's own conduction band, whose carriers hold it back, so the barriers are less sure. The edges are read just behind the relaxed atoms.", "The joined cell has rearranged, moving an atom of O in CaCrO₄ by 3.1 Å and an atom of Mg in Mg by 2.1 Å, and another search could end elsewhere.", "The crystals have begun to react or mix, and the values include that. These atoms have lost at least half of their shortest bonds to their own crystal, and are bonded to the other: 2 O of CaCrO₄ (from Cr to Mg) and 1 Mg of Mg (from Mg to O)."]}, "run_times": ["structure search with the learned potential PET-MAD and D3 (260 atoms): 753 s on 16 vCPUs (AMD EPYC).", "r²SCAN+rVV10 potentials and edges of a bulk crystal in our DFT code (12 atoms): 6 s on 16 vCPUs (Intel Xeon).", "HSE06 band edges of a bulk crystal in our DFT code (12 atoms): 11 s on 16 vCPUs (Intel Xeon).", "r²SCAN+rVV10 relaxation of a slab in our DFT code, 5 runs (80 to 260 atoms): 54 to 4,120 s each on 16 vCPUs (AMD EPYC, Intel Xeon).", "r²SCAN+rVV10 single point of a slab in our DFT code (260 atoms): 508 s on 60 vCPUs (Intel Xeon).", "r²SCAN+rVV10 single point of a slab in our DFT code, 2 runs (80 to 180 atoms): 95 to 303 s each on 16 vCPUs (Intel Xeon)."]}